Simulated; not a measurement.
{"subject": "Diffusion of Sn along the (10-11)[1-210] symmetric tilt boundary of Ru (hcp)", "series": ["Solutes and the host's own atoms diffusing along the (10-11)[1-210] symmetric tilt boundary of Ru (hcp), in which the moving element changes", "Diffusion of Sn along grain boundaries of Ru (hcp), in which the boundary changes", "Diffusion of Sn along the (10-11)[1-210] symmetric tilt boundary of metals, in which the host changes"], "method": "Plane-wave PAW r²SCAN, at a cutoff of 450 eV, with no spin–orbit coupling, zero-point energy, tunnelling or entropy. The periodic cell has 140 sites and one defect, 8.3 Å from its images. Its size is fixed, as are the atoms at its second boundary, 14.4 Å away. The perfect crystal's cell has 96 sites, and meshes that are about as dense. A learned potential proposed the defect's forms and the hops between them, some of several atoms at once, within about 4.5 Å of the boundary. An optimiser of ours then relaxed on r²SCAN's forces the forms that might be lowest, and the forms and saddles of the lowest routes, aiming at 0.03 eV/Å, on 6 k-points and with a Gaussian smearing of 0.25 eV. Those runs had no spin. It passed by those of the host's hops that the potential, corrected by the case's DFT results, put about 0.3 eV or more under their route's top. Hops in which atoms pass from site to site in a ring round the cell were left out. Each relaxed hop was traced from end to end, in steps that move no atom by more than about 1 Å, so a short one may have no points but its ends and its top. No frequencies were calculated. Each energy is a single point on 29 k-points, with a search for lower electronic states, extrapolated from a smearing of 0.15 eV. There the program solves a few k-points and interpolates to the rest, and the search's trials take a coarser mesh. The other methods are such single points on r²SCAN's deciding structures, on 29 k-points, scaled to their own volume of Ru: PBEsol (360 eV, lengths × 0.9954) and RPBE (360 eV, lengths × 1.0116). Lengths, charges and moments are r²SCAN's. A route is a chain of hops that carries Sn on without end, at least partly along the named direction, and its migration barrier is its highest point over that defect's lowest form. A guest and its vacancy or extra atom travel together, within about half the cell's width, so routes on which they part are left out. Each activation energy counts from the lowest state in its own cell, so where the boundary binds the mover it can have a higher one than the crystal and still carry more. An activation energy adds the cost of forming that defect from the lowest state of Sn in the same cell, with the host's atoms taken from or given to the perfect crystal.", "known_errors": "In random cases without a gap, a second search, twice as hard and on another potential, changed the easiest direction's value by 0.03 eV on average (2% of the mean value), and by over 0.1 eV in 4 of 32, and the other direction's by 0.02 eV on average (1% of the mean value), and by over 0.1 eV in 3 of 32. In tests, mostly of metals' grain boundaries, a new search in a cell of about twice the area changed the easiest direction's value by 0.15 eV on average (8% of the mean value), and by over 0.1 eV in 7 of 12, and the other direction's by 0.13 eV on average (6% of the mean value), and by over 0.1 eV in 3 of 11. One ordered boundary or interface at 0 K isn't a real one, which is more disordered and has many routes.", "lab_check": "This sort missed its lab check, of activation energies in metals. Differences between guests in one metal were off by 0.41 eV, or 148% of their measured size. Differences between metals' self-diffusion were off by 0.50 eV, or 54% of their measured size. Most guests' measurements are of the triple product, which includes segregation, and were compared with the route's top over the guest in the perfect crystal. The median of three of our higher-energy boundaries stood for a polycrystal. Each was taken in its easiest direction, though a real polycrystal needs the harder ones too.", "clean_boundary": {"method": "r²SCAN", "crystal": "hcp", "disorientation_deg": 57.59, "energy_J_m2": 0.591, "excess_volume_A": 0.06, "work_of_separation_J_m2": 5.73, "roomiest_hole_radius_A": 1.89, "roomiest_hole_radius_in_the_bulk_A": 1.89, "repeat_in_coincidence_cells": 1, "found_by": "A search of 1,969 trials on interatomic potentials, ranked by the learned PET-MAD, varied the grains' slide, the boundary's number of atoms and its repeat, at the crystal's composition. r²SCAN relaxed the lowest candidates, and this is the lowest of those that ended soundly, or the simplest that ties with it."}, "in_the_perfect_crystal": [{"defect": "Sn on a site", "searched": {"PET-MAD": {"starts": 5, "forms": 1}, "r²SCAN": {"forms": 1}}, "forms": [{"form": "A", "Sn": {"neighbours_A": {"Ru": [2.72, 2.72, 2.72, 2.72, 2.72, 2.72, 2.76, 2.76, 2.76, 2.76, 2.76, 2.77]}, "next_atom_beyond_those_A": 3.78, "Voronoi_volume_A3": 14.5, "from_the_nearest_Ru_site_A": 0.0, "Bader_charge_e": 0.64}, "over_the_lowest_form_eV": {"r²SCAN": 0.0}}], "lowest_form_over_the_lowest_state_of_Sn_here_eV": {"r²SCAN": 0.0, "PBEsol": 0.0, "RPBE": 0.0}}, {"defect": "Sn in place of Ru, with one Ru vacancy", "searched": {"PET-MAD": {"starts": 40, "forms": 8, "paths": 30}, "r²SCAN": {"forms": 3, "paths": 3, "further_tops_looked_at": 3}}, "forms": [{"form": "A", "Sn": {"neighbours_A": {"Ru": [2.66, 2.66, 2.69, 2.69, 2.76, 2.76, 2.77, 2.82, 2.82, 2.83, 2.83]}, "next_atom_beyond_those_A": 3.67, "Voronoi_volume_A3": 16.1, "from_the_nearest_Ru_site_A": 0.16, "Bader_charge_e": 0.6}, "emptiest_Ru_site_before_it_was_emptied": {"neighbours_A": {"Ru": [2.64, 2.64, 2.64, 2.64, 2.64, 2.64, 2.7, 2.7, 2.7, 2.7, 2.7, 2.7]}, "next_atom_beyond_those_A": 3.78, "Voronoi_volume_A3": 13.5}, "nearest_atom_to_that_site_now_A": 2.48, "Sn_to_that_A": 2.48, "over_the_lowest_form_eV": {"r²SCAN": 0.0}}, {"form": "B", "Sn": {"neighbours_A": {"Ru": [2.68, 2.68, 2.7, 2.71, 2.71, 2.73, 2.77, 2.77, 2.81, 2.82, 2.9]}, "next_atom_beyond_those_A": 3.67, "Voronoi_volume_A3": 16.0, "from_the_nearest_Ru_site_A": 0.13, "Bader_charge_e": 0.59}, "emptiest_Ru_site_before_it_was_emptied": {"neighbours_A": {"Ru": [2.64, 2.64, 2.64, 2.64, 2.64, 2.64, 2.7, 2.7, 2.7, 2.7, 2.7, 2.7]}, "next_atom_beyond_those_A": 3.78, "Voronoi_volume_A3": 13.5}, "nearest_atom_to_that_site_now_A": 2.57, "Sn_to_that_A": 2.57, "over_the_lowest_form_eV": {"r²SCAN": 0.1}}], "lowest_form_over_the_lowest_state_of_Sn_here_eV": {"r²SCAN": 2.25, "PBEsol": 2.44, "RPBE": 2.1}, "main_hops": [{"hop": 1, "between_forms": ["B", "B"], "atoms_that_move_A": [["Sn", 2.44]], "Sn_at_the_top": {"neighbours_A": {"Ru": [2.46, 2.52, 2.52, 2.59, 2.9, 2.9, 2.91, 2.91]}, "next_atom_beyond_those_A": 3.49, "Voronoi_volume_A3": 17.8, "Bader_charge_e": 0.67}, "top_over_its_two_ends_eV": {"r²SCAN": [0.96, 0.96]}, "top_over_the_lowest_form_eV": {"r²SCAN": 1.06}}, {"hop": 2, "between_forms": ["B", "one that isn't listed"], "atoms_that_move_A": [["Ru", 2.6]], "Ru_at_the_top": {"neighbours_A": {"Ru": [2.38, 2.44, 2.44, 2.54, 2.79, 2.79, 2.84, 2.84]}, "next_atom_beyond_those_A": 3.42, "Voronoi_volume_A3": 16.8, "Bader_charge_e": 0.08}, "top_over_the_lowest_form_eV": {"r²SCAN": 2.52}}, {"hop": 3, "between_forms": ["B", "B"], "atoms_that_move_A": [["Ru", 2.8]], "Ru_at_the_top": {"neighbours_A": {"Ru": [2.35, 2.48, 2.48, 2.79, 2.79, 2.79, 2.79], "Sn": [2.63]}, "next_atom_beyond_those_A": 3.43, "Voronoi_volume_A3": 16.9, "Bader_charge_e": -0.01}, "top_over_its_two_ends_eV": {"r²SCAN": [2.44, 2.44]}, "top_over_the_lowest_form_eV": {"r²SCAN": 2.53}}], "lowest_route_in_any_direction": {"hops_in_a_repeat": 5, "repeat_A": 2.7, "highest_hop": 3, "migration_barrier_eV": {"r²SCAN": 2.53, "PBEsol": 2.62, "RPBE": 2.34}}}, {"defect": "Sn as an interstitial, or on a site beside an interstitial Ru atom", "not_calculated": "The learned potential put this defect's forms, and any routes that it found, over 1 eV above another's."}], "at_the_boundary": [{"defect": "Sn on a site", "searched": {"PET-MAD": {"starts": 22, "forms": 6}, "r²SCAN": {"forms": 6}}, "forms": [{"form": "A", "Sn": {"height_A": 0.0, "neighbours_A": {"Ru": [2.67, 2.67, 2.68, 2.77, 2.78, 2.81, 2.81, 2.81, 2.81, 2.94, 2.95, 2.95, 2.95]}, "next_atom_beyond_those_A": 3.72, "Voronoi_volume_A3": 15.2, "from_the_nearest_Ru_site_A": 0.01, "Bader_charge_e": 0.63}, "over_the_lowest_form_eV": {"r²SCAN": 0.0}}, {"form": "B", "Sn": {"height_A": 0.0, "neighbours_A": {"Ru": [2.62, 2.62, 2.68, 2.68, 2.68, 2.68, 2.68, 2.7, 2.7, 2.74, 2.74]}, "next_atom_beyond_those_A": 3.72, "Voronoi_volume_A3": 14.1, "from_the_nearest_Ru_site_A": 0.06, "Bader_charge_e": 0.59}, "over_the_lowest_form_eV": {"r²SCAN": 0.01}}, {"form": "C", "Sn": {"height_A": 2.26, "neighbours_A": {"Ru": [2.59, 2.67, 2.7, 2.71, 2.76, 2.76, 2.77, 2.77, 2.79, 2.79, 2.96, 2.96]}, "next_atom_beyond_those_A": 3.71, "Voronoi_volume_A3": 14.9, "from_the_nearest_Ru_site_A": 0.03, "Bader_charge_e": 0.62}, "over_the_lowest_form_eV": {"r²SCAN": 0.01}}], "lowest_form_over_the_lowest_state_of_Sn_here_eV": {"r²SCAN": 0.0, "PBEsol": 0.0, "RPBE": 0.0}}, {"defect": "Sn in place of Ru, with one Ru vacancy", "searched": {"PET-MAD": {"starts": 134, "forms": 111, "paths": 354}, "r²SCAN": {"forms": 13, "paths": 13, "further_tops_looked_at": 12}}, "forms": [{"form": "A", "Sn": {"height_A": 1.95, "neighbours_A": {"Ru": [2.69, 2.69, 2.73, 2.76, 2.76, 2.77, 2.77, 2.9, 2.91, 2.94, 2.94]}, "next_atom_beyond_those_A": 3.47, "Voronoi_volume_A3": 16.8, "from_the_nearest_Ru_site_A": 0.34, "Bader_charge_e": 0.58}, "emptiest_Ru_site_before_it_was_emptied": {"height_A": 0.0, "neighbours_A": {"Ru": [2.53, 2.53, 2.61, 2.61, 2.61, 2.61, 2.62, 2.62, 2.62, 2.7, 2.7]}, "next_atom_beyond_those_A": 3.7, "Voronoi_volume_A3": 13.0}, "nearest_atom_to_that_site_now_A": 2.19, "Sn_to_that_A": 2.19, "over_the_lowest_form_eV": {"r²SCAN": 0.0}}, {"form": "B", "Sn": {"height_A": 2.26, "neighbours_A": {"Ru": [2.56, 2.64, 2.66, 2.69, 2.73, 2.76, 2.86, 2.91, 2.93, 2.94, 3.06]}, "next_atom_beyond_those_A": 3.48, "Voronoi_volume_A3": 16.6, "from_the_nearest_Ru_site_A": 0.2, "Bader_charge_e": 0.6}, "emptiest_Ru_site_before_it_was_emptied": {"height_A": 2.28, "neighbours_A": {"Ru": [2.53, 2.61, 2.63, 2.63, 2.68, 2.68, 2.68, 2.68, 2.7, 2.7, 2.89, 2.89]}, "next_atom_beyond_those_A": 3.7, "Voronoi_volume_A3": 13.7}, "nearest_atom_to_that_site_now_A": 2.43, "Sn_to_that_A": 2.51, "over_the_lowest_form_eV": {"r²SCAN": 0.68}}, {"form": "C", "Sn": {"height_A": 2.25, "neighbours_A": {"Ru": [2.58, 2.67, 2.68, 2.7, 2.76, 2.77, 2.78, 2.78, 2.78, 2.79, 2.95, 2.95]}, "next_atom_beyond_those_A": 3.69, "Voronoi_volume_A3": 14.9, "from_the_nearest_Ru_site_A": 0.05, "Bader_charge_e": 0.6}, "emptiest_Ru_site_before_it_was_emptied": {"height_A": 0.0, "neighbours_A": {"Ru": [2.53, 2.53, 2.61, 2.61, 2.61, 2.61, 2.62, 2.62, 2.62, 2.7, 2.7]}, "next_atom_beyond_those_A": 3.7, "Voronoi_volume_A3": 13.0}, "nearest_atom_to_that_site_now_A": 2.39, "Sn_to_that_A": 3.68, "over_the_lowest_form_eV": {"r²SCAN": 0.72}}, {"form": "D", "Sn": {"height_A": 0.04, "neighbours_A": {"Ru": [2.65, 2.66, 2.68, 2.76, 2.78, 2.79, 2.8, 2.83, 2.83, 2.94, 2.95, 2.97]}, "next_atom_beyond_those_A": 3.71, "Voronoi_volume_A3": 15.9, "from_the_nearest_Ru_site_A": 0.05, "Bader_charge_e": 0.58}, "emptiest_Ru_site_before_it_was_emptied": {"height_A": 2.28, "neighbours_A": {"Ru": [2.53, 2.61, 2.63, 2.63, 2.68, 2.68, 2.68, 2.68, 2.7, 2.7, 2.89, 2.89]}, "next_atom_beyond_those_A": 3.7, "Voronoi_volume_A3": 13.7}, "nearest_atom_to_that_site_now_A": 2.46, "Sn_to_that_A": 2.84, "over_the_lowest_form_eV": {"r²SCAN": 0.93}}, {"form": "E", "Sn": {"height_A": 2.2, "neighbours_A": {"Ru": [2.57, 2.66, 2.7, 2.73, 2.75, 2.78, 2.8, 2.81, 2.83, 2.83, 2.89]}, "next_atom_beyond_those_A": 3.61, "Voronoi_volume_A3": 16.0, "from_the_nearest_Ru_site_A": 0.1, "Bader_charge_e": 0.58}, "emptiest_Ru_site_before_it_was_emptied": {"height_A": 0.0, "neighbours_A": {"Ru": [2.62, 2.62, 2.62, 2.7, 2.7, 2.72, 2.72, 2.72, 2.72, 2.89, 2.89, 2.89, 2.89]}, "next_atom_beyond_those_A": 3.77, "Voronoi_volume_A3": 14.1}, "nearest_atom_to_that_site_now_A": 2.55, "Sn_to_that_A": 2.79, "over_the_lowest_form_eV": {"r²SCAN": 1.24}}], "lowest_form_over_the_lowest_state_of_Sn_here_eV": {"r²SCAN": 1.24, "PBEsol": 1.38, "RPBE": 1.18}, "main_hops": [{"hop": 1, "between_forms": ["B", "B"], "atoms_that_move_A": [["Sn", 2.31]], "Sn_at_the_top": {"height_A": 2.07, "neighbours_A": {"Ru": [2.52, 2.59, 2.61, 2.66, 2.72, 2.73, 2.81, 2.81]}, "next_atom_beyond_those_A": 3.54, "Voronoi_volume_A3": 17.8, "Bader_charge_e": 0.6}, "top_over_its_two_ends_eV": {"r²SCAN": [0.36, 0.36]}, "top_over_the_lowest_form_eV": {"r²SCAN": 1.04}}, {"hop": 2, "between_forms": ["C", "B"], "atoms_that_move_A": [["Ru", 2.29]], "Ru_at_the_top": {"height_A": 1.02, "neighbours_A": {"Ru": [2.48, 2.49, 2.59, 2.61, 2.74, 2.84, 2.98, 3.0], "Sn": [3.02]}, "next_atom_beyond_those_A": 3.22, "Voronoi_volume_A3": 17.0, "Bader_charge_e": 0.04, "moment_muB": 0.74}, "top_over_its_two_ends_eV": {"r²SCAN": [1.5, 1.54]}, "top_over_the_lowest_form_eV": {"r²SCAN": 2.22}}, {"hop": 3, "between_forms": ["D", "E"], "atoms_that_move_A": [["Sn", 2.74]], "Sn_at_the_top": {"height_A": 1.33, "neighbours_A": {"Ru": [2.47, 2.47, 2.49, 2.67, 2.87, 2.89, 2.9, 3.01]}, "next_atom_beyond_those_A": 3.43, "Voronoi_volume_A3": 18.2, "Bader_charge_e": 0.66}, "top_over_its_two_ends_eV": {"r²SCAN": [1.35, 1.05]}, "top_over_the_lowest_form_eV": {"r²SCAN": 2.28}}, {"hop": 4, "between_forms": ["one that isn't listed", "one that isn't listed"], "atoms_that_move_A": [["Ru", 2.42]], "Ru_at_the_top": {"height_A": 0.01, "neighbours_A": {"Ru": [2.37, 2.46, 2.46, 2.51]}, "next_atom_beyond_those_A": 2.87, "Voronoi_volume_A3": 17.3, "Bader_charge_e": 0.07}, "top_over_the_lowest_form_eV": {"r²SCAN": 2.82}}, {"hop": 5, "between_forms": ["A", "E"], "atoms_that_move_A": [["Ru", 2.68]], "Ru_at_the_top": {"height_A": 0.19, "neighbours_A": {"Ru": [2.37, 2.39, 2.55, 2.73, 2.86, 2.96], "Sn": [2.58]}, "next_atom_beyond_those_A": 3.16, "Voronoi_volume_A3": 17.4, "Bader_charge_e": -0.03}, "top_over_its_two_ends_eV": {"r²SCAN": [2.92, 1.68]}, "top_over_the_lowest_form_eV": {"r²SCAN": 2.92}}], "lowest_route_along_[1-210]": {"hops_in_a_repeat": 5, "repeat_A": {"[1-210]": 2.7, "[10-1-2]": 0.0}, "highest_hop": 2, "migration_barrier_eV": {"r²SCAN": 2.22, "PBEsol": 2.29, "RPBE": 2.05}}, "lowest_route_along_[10-1-2]": {"hops_in_a_repeat": 12, "repeat_A": {"[1-210]": 1.35, "[10-1-2]": 4.86}, "highest_hop": 5, "migration_barrier_eV": {"r²SCAN": 2.92, "PBEsol": 3.05, "RPBE": 2.71}}}, {"defect": "Sn as an interstitial, or on a site beside an interstitial Ru atom", "not_calculated": "The learned potential put this defect's forms, and any routes that it found, over 1 eV above another's."}], "result": {"in the perfect crystal": {"carried_in_r²SCAN_by": "Sn in place of Ru, with one Ru vacancy", "activation_energy_eV": {"r²SCAN": 4.78, "PBEsol": 5.06, "RPBE": 4.44}}, "along [1-210]": {"carried_in_r²SCAN_by": "Sn in place of Ru, with one Ru vacancy", "activation_energy_eV": {"r²SCAN": 3.46, "PBEsol": 3.68, "RPBE": 3.23}}, "along [10-1-2]": {"carried_in_r²SCAN_by": "Sn in place of Ru, with one Ru vacancy", "activation_energy_eV": {"r²SCAN": 4.15, "PBEsol": 4.44, "RPBE": 3.88}}, "segregation_energy_eV_negative_if_bound": {"r²SCAN": -0.23, "PBEsol": -0.25, "RPBE": -0.23}, "easiest_top_over_the_lowest_state_in_the_perfect_crystal_eV": {"r²SCAN": 3.23, "PBEsol": 3.42, "RPBE": 3.0}, "easiest_direction_less_the_perfect_crystal_eV": {"r²SCAN": -1.32, "PBEsol": -1.38, "RPBE": -1.22}, "agreement": "The methods agree on the sign. In r²SCAN, PBEsol and RPBE the activation energy is lower along the boundary. They span 0.16 eV, or 12% of the largest.", "with_the_segregation_energy_counted": {"about": "That difference plus the segregation energy is the change in the activation energy of the flux of Sn, while it's dilute and in equilibrium with the perfect crystal. A strongly bound one soon fills its sites, and then gains less.", "easiest_direction_less_the_perfect_crystal_eV": {"r²SCAN": -1.55, "PBEsol": -1.63, "RPBE": -1.45}, "agreement": "The methods agree on the sign. In r²SCAN, PBEsol and RPBE that flux has a lower activation energy along the boundary. They span 0.18 eV, or 11% of the largest."}, "log10_rates": {"about": "The common logarithm of (kT/h) exp(−E/kT), per second, with that activation energy as E. The prefactor is assumed, and entropies and correlation are left out, so it may be off by a few powers of ten.", "at_100_C": {"easiest direction": {"r²SCAN": -33.8, "PBEsol": -36.8, "RPBE": -30.7, "spread": 6.1}, "perfect crystal": {"r²SCAN": -51.7, "PBEsol": -55.4, "RPBE": -47.1, "spread": 8.3}}, "at_400_C": {"easiest direction": {"r²SCAN": -12.8, "PBEsol": -14.4, "RPBE": -11.0, "spread": 3.4}, "perfect crystal": {"r²SCAN": -22.6, "PBEsol": -24.7, "RPBE": -20.1, "spread": 4.6}}}}, "structures": {"of": "Sn in place of Ru, with one Ru vacancy, at the boundary, relaxed in r²SCAN", "cell_A": [[6.7603, -4.8633, 0.0], [6.7603, 4.8633, 0.0], [0.0, 0.0, 28.8611]], "boundary_at_z_A": 14.43, "symbols": "Ru Ru Ru Ru Ru Ru Ru Ru Ru Ru Ru Ru Ru Ru Ru Ru Ru Ru Ru Ru Ru Ru Ru Ru Ru Ru Ru Ru Ru Ru Ru Ru Ru Ru Ru Ru Ru Ru Ru Ru Ru Ru Ru Ru Ru Ru Ru Ru Ru Ru Ru Ru Ru Ru Ru Ru Ru Ru Ru Ru Ru Ru Ru Ru Ru Ru Ru Ru Ru Ru Ru Ru Ru Ru Ru Ru Ru Ru Ru Ru Ru Ru Ru Ru Ru Ru Ru Ru Ru Ru Ru Ru Ru Ru Ru Ru Ru Ru Ru Ru Ru Ru Ru Ru Ru Ru Ru Ru Ru Ru Ru Ru Ru Ru Ru Ru Ru Ru Ru Ru Ru Ru Ru Ru Ru Ru Ru Ru Ru Ru Ru Ru Ru Ru Ru Ru Ru Ru Sn", "lowest_form_A": [[2.03, 2.2, 0.0], [0.68, 4.43, 0.0], [0.68, 0.77, 1.88], [0.68, 0.77, 26.98], [4.73, 2.2, 0.0], [3.38, 4.43, 0.0], [3.38, 0.77, 1.88], [3.38, 0.77, 26.98], [7.44, 2.2, 0.0], [6.08, 4.43, 0.0], [6.08, 0.77, 1.88], [6.08, 0.77, 26.98], [10.14, 2.2, 0.0], [8.79, 4.43, 0.0], [8.79, 0.77, 1.88], [8.79, 0.77, 26.98], [12.84, 2.2, 0.0], [11.49, 4.43, 0.0], [11.49, 0.77, 1.88], [11.49, 0.77, 26.98], [0.68, 3.34, 2.28], [2.03, 1.85, 3.98], [-0.68, 4.47, 4.3], [0.67, 2.98, 6.03], [2.03, 0.74, 6.36], [-0.68, 4.11, 8.07], [0.67, 1.87, 8.42], [2.03, 0.36, 10.11], [-0.68, 3.01, 10.45], [0.67, 4.16, 12.54], [-0.68, 2.68, 14.56], [0.67, 4.09, 16.32], [0.67, 1.51, 16.62], [-0.67, 2.99, 18.39], [2.02, 0.38, 18.73], [0.67, 1.86, 20.44], [-0.68, 4.11, 20.79], [2.03, 0.75, 22.5], [0.68, 2.99, 22.84], [-0.68, 4.47, 24.56], [2.03, 1.86, 24.88], [0.68, 3.34, 26.58], [3.38, 3.35, 2.28], [4.73, 1.85, 3.98], [2.03, 4.47, 4.3], [3.38, 2.98, 6.02], [4.73, 0.74, 6.37], [2.03, 4.11, 8.07], [3.38, 1.87, 8.41], [4.72, 0.39, 10.14], [2.02, 3.01, 10.45], [3.41, 1.49, 12.18], [3.36, 4.08, 12.55], [2.03, 2.68, 14.56], [3.36, 0.4, 14.44], [3.38, 4.1, 16.33], [3.36, 1.5, 16.7], [2.02, 2.99, 18.39], [4.74, 0.38, 18.73], [3.38, 1.87, 20.44], [2.03, 4.11, 20.79], [4.73, 0.74, 22.49], [3.38, 2.99, 22.84], [2.03, 4.47, 24.56], [4.73, 1.86, 24.88], [3.38, 3.34, 26.58], [6.08, 3.34, 2.28], [7.44, 1.86, 3.98], [4.73, 4.47, 4.3], [6.08, 2.98, 6.02], [7.43, 0.73, 6.38], [4.74, 4.12, 8.1], [6.08, 1.86, 8.42], [7.43, 0.36, 10.14], [4.75, 3.0, 10.48], [6.07, 1.48, 12.15], [6.06, 4.0, 12.58], [4.72, 2.66, 14.45], [6.05, 0.43, 14.44], [6.1, 4.1, 16.31], [6.08, 1.52, 16.71], [4.74, 3.01, 18.38], [7.43, 0.38, 18.73], [6.08, 1.87, 20.45], [4.73, 4.11, 20.78], [7.43, 0.74, 22.49], [6.08, 2.99, 22.84], [4.73, 4.47, 24.56], [7.44, 1.86, 24.88], [6.08, 3.34, 26.58], [8.79, 3.34, 2.28], [10.14, 1.85, 3.98], [7.44, 4.47, 4.3], [8.79, 2.98, 6.02], [10.14, 0.74, 6.37], [7.44, 4.1, 8.07], [8.78, 1.86, 8.42], [10.15, 0.39, 10.14], [7.43, 3.0, 10.47], [8.8, 1.48, 12.15], [8.81, 3.99, 12.58], [7.43, 2.66, 14.43], [8.81, 0.42, 14.44], [8.77, 4.1, 16.31], [8.78, 1.52, 16.71], [7.43, 2.99, 18.41], [10.13, 0.38, 18.73], [8.78, 1.87, 20.45], [7.43, 4.12, 20.8], [10.14, 0.74, 22.49], [8.79, 2.99, 22.84], [7.44, 4.47, 24.56], [10.14, 1.86, 24.88], [8.79, 3.34, 26.58], [11.49, 3.35, 2.28], [12.84, 1.85, 3.98], [10.14, 4.47, 4.3], [11.49, 2.98, 6.02], [12.84, 0.74, 6.36], [10.13, 4.12, 8.1], [11.49, 1.87, 8.41], [12.84, 0.36, 10.11], [10.12, 3.0, 10.49], [11.45, 1.49, 12.18], [11.5, 4.08, 12.55], [10.15, 2.66, 14.45], [11.51, 0.4, 14.44], [11.48, 4.1, 16.33], [11.5, 1.5, 16.7], [10.12, 3.01, 18.38], [12.85, 0.38, 18.73], [11.49, 1.87, 20.44], [10.14, 4.11, 20.78], [12.84, 0.74, 22.5], [11.49, 2.99, 22.84], [10.14, 4.47, 24.56], [12.84, 1.86, 24.88], [11.49, 3.34, 26.58], [0.67, 1.44, 12.48]], "top_of_the_easiest_route_A": [[2.03, 2.2, 0.0], [0.68, 4.43, 0.0], [0.68, 0.77, 1.88], [0.68, 0.77, 26.98], [4.73, 2.2, 0.0], [3.38, 4.43, 0.0], [3.38, 0.77, 1.88], [3.38, 0.77, 26.98], [7.44, 2.2, 0.0], [6.08, 4.43, 0.0], [6.08, 0.77, 1.88], [6.08, 0.77, 26.98], [10.14, 2.2, 0.0], [8.79, 4.43, 0.0], [8.79, 0.77, 1.88], [8.79, 0.77, 26.98], [12.84, 2.2, 0.0], [11.49, 4.43, 0.0], [11.49, 0.77, 1.88], [11.49, 0.77, 26.98], [0.67, 3.34, 2.28], [2.02, 1.84, 3.97], [-0.68, 4.46, 4.3], [0.67, 2.97, 6.02], [2.02, 0.74, 6.36], [-0.7, 4.11, 8.07], [0.67, 1.85, 8.41], [2.05, 0.32, 10.08], [-0.71, 2.99, 10.43], [0.66, 4.16, 12.56], [-0.68, 2.7, 14.56], [0.75, 0.4, 14.45], [0.66, 4.16, 16.36], [0.69, 1.54, 16.72], [-0.69, 3.04, 18.39], [2.04, 0.41, 18.74], [0.68, 1.89, 20.45], [-0.68, 4.14, 20.79], [2.03, 0.76, 22.5], [0.68, 3.0, 22.85], [-0.68, 4.48, 24.57], [2.03, 1.86, 24.89], [0.68, 3.35, 26.58], [3.38, 3.34, 2.28], [4.73, 1.85, 3.97], [2.02, 4.46, 4.3], [3.38, 2.97, 6.01], [4.73, 0.73, 6.35], [2.02, 4.1, 8.04], [3.37, 1.85, 8.41], [4.72, 0.36, 10.12], [2.07, 3.02, 10.37], [3.51, 0.99, 13.41], [3.36, 3.85, 12.6], [2.03, 2.78, 14.62], [3.39, 4.14, 16.35], [3.38, 1.52, 16.59], [2.04, 3.01, 18.4], [4.73, 0.41, 18.74], [3.38, 1.89, 20.44], [2.03, 4.13, 20.8], [4.74, 0.76, 22.5], [3.38, 3.0, 22.85], [2.03, 4.48, 24.57], [4.73, 1.86, 24.89], [3.38, 3.35, 26.58], [6.08, 3.34, 2.28], [7.44, 1.85, 3.98], [4.73, 4.46, 4.3], [6.08, 2.97, 6.01], [7.42, 0.72, 6.37], [4.73, 4.1, 8.08], [6.08, 1.85, 8.41], [7.42, 0.35, 10.15], [4.7, 2.95, 10.48], [6.01, 1.46, 12.15], [6.06, 3.99, 12.58], [4.75, 2.79, 14.59], [5.99, 0.43, 14.42], [6.12, 4.17, 16.36], [6.08, 1.54, 16.71], [4.72, 3.0, 18.39], [7.44, 0.41, 18.74], [6.08, 1.89, 20.45], [4.74, 4.13, 20.79], [7.44, 0.76, 22.5], [6.09, 3.0, 22.85], [4.73, 4.48, 24.57], [7.44, 1.86, 24.89], [6.08, 3.35, 26.58], [8.79, 3.34, 2.28], [10.14, 1.85, 3.98], [7.43, 4.46, 4.3], [8.78, 2.97, 6.01], [10.14, 0.72, 6.36], [7.44, 4.08, 8.1], [8.79, 1.84, 8.41], [10.15, 0.35, 10.15], [7.44, 2.96, 10.48], [8.8, 1.43, 12.14], [8.77, 3.92, 12.55], [7.43, 2.67, 14.44], [8.8, 0.45, 14.44], [8.79, 4.12, 16.35], [8.79, 1.54, 16.73], [7.46, 3.04, 18.39], [10.14, 0.41, 18.75], [8.79, 1.89, 20.46], [7.44, 4.13, 20.79], [10.14, 0.76, 22.5], [8.79, 3.0, 22.85], [7.44, 4.48, 24.57], [10.14, 1.86, 24.88], [8.79, 3.35, 26.58], [11.49, 3.34, 2.28], [12.84, 1.84, 3.97], [10.14, 4.46, 4.3], [11.49, 2.97, 6.01], [12.84, 0.73, 6.36], [10.13, 4.09, 8.06], [11.49, 1.84, 8.41], [12.82, 0.31, 10.09], [10.14, 2.97, 10.46], [11.44, 1.41, 12.14], [11.56, 3.91, 12.54], [10.15, 2.71, 14.44], [11.51, 0.45, 14.43], [11.48, 4.12, 16.33], [11.49, 1.54, 16.72], [10.14, 3.02, 18.42], [12.84, 0.41, 18.74], [11.49, 1.89, 20.46], [10.14, 4.14, 20.8], [12.84, 0.76, 22.5], [11.49, 3.0, 22.85], [10.14, 4.49, 24.57], [12.84, 1.86, 24.89], [11.49, 3.35, 26.58], [0.81, 1.53, 12.16]]}, "run_times": ["search for forms and paths on the learned potential PET-MAD, 15 runs (95 to 140 atoms): 2 to 2,326 s each on 8 vCPUs (AMD EPYC, Intel Xeon).", "search for forms and paths on the learned potential PET-MAD, 2 runs (139 to 141 atoms): 930 to 1,968 s each on 16 vCPUs (AMD EPYC, Intel Xeon).", "force constants on the learned potential PET-MAD, from which DFT's optimiser starts, 12 runs (139 to 140 atoms): 52 to 199 s each on 8 vCPUs (AMD EPYC, Intel Xeon).", "r²SCAN relaxations of forms, paths and saddles in the DFT code, 13 runs (139 to 140 atoms): 14 to 102 s each on one H100.", "r²SCAN single point, with a search for lower electronic states, in the DFT code, 13 runs (139 to 140 atoms): 46 to 61 s each on one H100.", "PBEsol stresses of the perfect crystal, for its lattice, in the DFT code (2 atoms): 13 s on 16 vCPUs (AMD EPYC).", "PBEsol single point, with a search for lower electronic states, in the DFT code, 5 runs (139 to 140 atoms): 23 to 27 s each on one H100.", "RPBE stresses of the perfect crystal, for its lattice, in the DFT code (2 atoms): 13 s on 16 vCPUs (AMD EPYC).", "RPBE single point, with a search for lower electronic states, in the DFT code, 5 runs (139 to 140 atoms): 23 to 36 s each on one H100.", "r²SCAN single point, with a search for lower electronic states, in the DFT code (140 atoms): 725 s on 16 vCPUs (AMD EPYC).", "PBEsol single point, with a search for lower electronic states, in the DFT code (140 atoms): 348 s on 16 vCPUs (AMD EPYC).", "RPBE single point, with a search for lower electronic states, in the DFT code (140 atoms): 343 s on 16 vCPUs (AMD EPYC).", "r²SCAN relaxations of forms, paths and saddles in the DFT code, 7 runs (95 to 96 atoms): 186 to 568 s each on 8 vCPUs (AMD EPYC, AMD EPYC 9755).", "r²SCAN single point, with a search for lower electronic states, in the DFT code, 7 runs (95 to 96 atoms): 676 to 1,143 s each on 8 vCPUs (AMD EPYC, AMD EPYC 9755).", "PBEsol single point, with a search for lower electronic states, in the DFT code, 5 runs (95 to 96 atoms): 238 to 513 s each on 8 vCPUs (AMD EPYC, AMD EPYC 9755).", "RPBE single point, with a search for lower electronic states, in the DFT code, 5 runs (95 to 96 atoms): 251 to 523 s each on 8 vCPUs (AMD EPYC, AMD EPYC 9755)."]}